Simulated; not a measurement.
{"formula": "Cu2CrTe4", "space_group": "P-42m", "property": "magnetic ground state among collinear orders", "method": {"name": "r²SCAN+rVV10", "program": "dft", "known_error": "On metals of V to Ni other than oxides and halides in our tests, it told rightly whether a magnet has a net moment or is an antiferromagnet in 82 of 96, made strong magnets' net moments 14% too large on average, and gave moments to 13 of 22 that have no magnetic order. Its competing phases and elements may have used any of our builds. Put on one zero, their energies agreed within 0.13 meV per atom in nine of ten, but about one magnetic run in fifty ended in another state."}, "notes": ["The moments are spins alone, and a site's is that within a sphere whose radius is about 0.4 of its atom's shortest bond.", "The values with spin–orbit coupling rest on a further run, with no atom moved and the spins started along c. All the others leave it out.", "Plain r²SCAN's moments in the antiferromagnetic metals that we tested were about right where the measured ones are large, but 1 to 2 μB too high where those are about 2 μB or less. Plain r²SCAN also gives moments, small or large, to many metals that have no magnetic order."], "caution": "Some of these results are doubtful; see the notes after them.", "values": {"magnetic_order": "antiferromagnetic", "kind_of_order_is_decided_in_this_method": true, "net_moment_μB_per_formula_unit": 0.0, "site_moments_μB": {"Cr": [2.23, -2.23], "Te": [0.12, -0.12]}, "with_spin_orbit": {"sizes_of_spin_moments_μB": {"Cr": 2.3}}, "without_it_on_the_same_k_points": {"sizes_of_spin_moments_μB": {"Cr": 2.27}}, "list_of_orders": [{"order": "the ground state's order (spins opposed in all of the Cr–Cr pairs at 5.64 Å and none at 5.88 Å)", "energy_meV_per_magnetic_atom": -96}, {"order": "spins opposed in half of the Cr–Cr pairs at 5.64 Å and all at 5.88 Å", "energy_meV_per_magnetic_atom": -81}, {"order": "spins opposed in half of the Cr–Cr pairs at 5.64 Å and none at 5.88 Å", "energy_meV_per_magnetic_atom": -58}, {"order": "spins opposed in all of the Cr–Cr pairs at 5.64 Å and all at 5.88 Å", "energy_meV_per_magnetic_atom": -51}, {"order": "parallel spins on Cr (1.5 μB on Cr)", "energy_meV_per_magnetic_atom": 0}]}, "structure": {"cell": {"a": 5.623, "c": 5.834}, "sites": [["Cu", "2e", 0.5, 0, 0], ["Cr", "1a", 0, 0, 0], ["Te", "4n", 0.2458, 0.2458, 0.2732]], "relaxed_in": "r²SCAN+rVV10", "starting_structure": "a guess, made by putting other elements into a structure that a learned potential had relaxed, and scaling its cell"}, "ground_state": {"method": "r²SCAN+rVV10", "program": "dft", "energy_above_hull_meV_per_atom": 196}, "notes_on_the_results": {"notes": ["By their coarse meshes of k-points, the list's energies can be several meV off.", "Spins are opposed in all of the Cr–Cr pairs at 5.62 Å and in none at 5.83 Å. The spins form alternating (110) layers, 4.0 Å apart.", "This is the lowest state found from 14 collinear starts. The list's distances and energies, per Cr, are from rougher runs with fewer k-points, on the structure relaxed from parallel spins. With the two compared states relaxed and with the full k-points, this state lies 116 meV per Cr below the state whose large Cr spins are parallel. The list leaves out further states, from −46 up."]}}